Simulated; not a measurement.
{"subject": "Diffusion of H along the (10-13)[1-210] symmetric tilt boundary of Ru (hcp)", "series": ["Solutes and the host's own atoms diffusing along the (10-13)[1-210] symmetric tilt boundary of Ru (hcp), in which the moving element changes", "Diffusion of H along grain boundaries of Ru (hcp), in which the boundary changes", "Diffusion of H along the (10-13)[1-210] symmetric tilt boundary of metals, in which the host changes"], "method": "Plane-wave PAW r²SCAN, at a cutoff of 510 eV, with no spin–orbit coupling, zero-point energy, tunnelling or entropy. The periodic cell has 132 sites and one defect, 8.1 Å from its images. Its size is fixed, as are the atoms at its second boundary, 13.5 Å away. The perfect crystal's cell has 96 sites, and meshes that are about as dense. A learned potential proposed the defect's forms and the hops between them, some of several atoms at once, within about 4.5 Å of the boundary. An optimiser of ours then relaxed on r²SCAN's forces the forms that might be lowest, and the forms and saddles of the lowest routes, aiming at 0.03 eV/Å, on 6 k-points and with a Gaussian smearing of 0.25 eV. Those runs had no spin. Hops in which atoms pass from site to site in a ring round the cell were left out. Each relaxed hop was traced from end to end, in steps that move no atom by more than about 0.7 Å, so a short one may have no points but its ends and its top. No frequencies were calculated. Each energy is a single point on 30 k-points, with a search for lower electronic states, extrapolated from a smearing of 0.15 eV. There the program solves a few k-points and interpolates to the rest, and the search's trials take a coarser mesh. The other methods are such single points on r²SCAN's deciding structures, on 30 k-points, scaled to their own volume of Ru: PBEsol (480 eV, lengths × 0.9954) and RPBE (480 eV, lengths × 1.0116). Lengths, charges and moments are r²SCAN's. A route is a chain of hops that carries H on without end, at least partly along the named direction, and its migration barrier is its highest point over that defect's lowest form. Each activation energy counts from the lowest state in its own cell, so where the boundary binds the mover it can have a higher one than the crystal and still carry more. An activation energy adds the cost of forming that defect from the lowest state of H in the same cell, with the host's atoms taken from or given to the perfect crystal. H was made to travel only as an interstitial.", "known_errors": "In random cases without a gap, a second search, twice as hard and on another potential, changed the easiest direction's value by 0.03 eV on average (2% of the mean value), and by over 0.1 eV in 4 of 32, and the other direction's by 0.02 eV on average (1% of the mean value), and by over 0.1 eV in 3 of 32. In tests, mostly of metals' grain boundaries, a new search in a cell of about twice the area changed the easiest direction's value by 0.15 eV on average (8% of the mean value), and by over 0.1 eV in 7 of 12, and the other direction's by 0.13 eV on average (6% of the mean value), and by over 0.1 eV in 3 of 11. One ordered boundary or interface at 0 K isn't a real one, which is more disordered and has many routes.", "lab_check": "This sort missed its lab check, of activation energies in metals. Differences between guests in one metal were off by 0.41 eV, or 148% of their measured size. Differences between metals' self-diffusion were off by 0.50 eV, or 54% of their measured size. Most guests' measurements are of the triple product, which includes segregation, and were compared with the route's top over the guest in the perfect crystal. The median of three of our higher-energy boundaries stood for a polycrystal. Each was taken in its easiest direction, though a real polycrystal needs the harder ones too.", "clean_boundary": {"method": "r²SCAN", "crystal": "hcp", "disorientation_deg": 62.47, "energy_J_m2": 0.772, "excess_volume_A": 0.11, "work_of_separation_J_m2": 5.85, "roomiest_hole_radius_A": 2.06, "roomiest_hole_radius_in_the_bulk_A": 1.89, "repeat_in_coincidence_cells": 1, "found_by": "A search of 1,768 trials on interatomic potentials, ranked by the learned PET-MAD, varied the grains' slide, the boundary's number of atoms and its repeat, at the crystal's composition. r²SCAN relaxed the lowest candidates, and this is the lowest of those that ended soundly, or the simplest that ties with it."}, "in_the_perfect_crystal": [{"defect": "H on a site", "searched": {"PET-MAD": {"starts": 5, "forms": 1}, "r²SCAN": {"forms": 1}}, "forms": [{"form": "A", "H": {"neighbours_A": {"Ru": [1.92, 1.93, 1.98, 1.98, 2.4]}, "next_atom_beyond_those_A": 3.05, "Voronoi_volume_A3": 11.5, "from_the_nearest_Ru_site_A": 1.4, "Bader_charge_e": -0.18}, "over_the_lowest_form_eV": {"r²SCAN": 0.0}}], "lowest_form_over_the_lowest_state_of_H_here_eV": {"r²SCAN": 2.39, "PBEsol": 2.6, "RPBE": 2.27}}, {"defect": "H as an interstitial", "searched": {"PET-MAD": {"starts": 23, "forms": 2, "paths": 16}, "r²SCAN": {"forms": 1, "paths": 1}}, "forms": [{"form": "A", "H": {"neighbours_A": {"Ru": [1.93, 1.93, 1.93, 1.93, 1.93, 1.93]}, "next_atom_beyond_those_A": 3.31, "Voronoi_volume_A3": 7.2, "Bader_charge_e": -0.23}, "over_the_lowest_form_eV": {"r²SCAN": 0.0}}], "lowest_form_over_the_lowest_state_of_H_here_eV": {"r²SCAN": 0.0, "PBEsol": 0.0, "RPBE": 0.0}, "main_hops": [{"hop": 1, "between_forms": ["A", "A"], "atoms_that_move_A": [["H", 2.13]], "H_at_the_top": {"neighbours_A": {"Ru": [1.67, 1.67, 1.67]}, "next_atom_beyond_those_A": 2.65, "Voronoi_volume_A3": 8.2, "Bader_charge_e": -0.23}, "top_over_its_two_ends_eV": {"r²SCAN": [0.52, 0.52]}, "top_over_the_lowest_form_eV": {"r²SCAN": 0.52}}], "lowest_route_in_any_direction": {"hops_in_a_repeat": 2, "repeat_A": 4.26, "highest_hop": 1, "migration_barrier_eV": {"r²SCAN": 0.52, "PBEsol": 0.58, "RPBE": 0.49}}}], "at_the_boundary": [{"defect": "H on a site", "searched": {"PET-MAD": {"starts": 24, "forms": 8}, "r²SCAN": {"forms": 2}}, "forms": [{"form": "A", "H": {"height_A": 2.1, "neighbours_A": {"Ru": [1.9, 1.94, 1.97, 2.01, 2.45]}, "next_atom_beyond_those_A": 3.0, "Voronoi_volume_A3": 11.6, "from_the_nearest_Ru_site_A": 1.31, "Bader_charge_e": -0.18}, "over_the_lowest_form_eV": {"r²SCAN": 0.0}}], "lowest_form_over_the_lowest_state_of_H_here_eV": {"r²SCAN": 1.77, "PBEsol": 1.97, "RPBE": 1.68}}, {"defect": "H as an interstitial", "searched": {"PET-MAD": {"starts": 76, "forms": 26, "paths": 158}, "r²SCAN": {"forms": 8, "paths": 8, "further_tops_looked_at": 10}}, "forms": [{"form": "A", "H": {"height_A": 0.53, "neighbours_A": {"Ru": [1.92, 1.92, 1.98, 2.01, 2.02]}, "next_atom_beyond_those_A": 2.59, "Voronoi_volume_A3": 8.5, "Bader_charge_e": -0.2}, "over_the_lowest_form_eV": {"r²SCAN": 0.0}}, {"form": "B", "H": {"height_A": 0.0, "neighbours_A": {"Ru": [1.9, 1.94, 1.94, 1.94, 1.94, 1.98]}, "next_atom_beyond_those_A": 3.28, "Voronoi_volume_A3": 7.3, "Bader_charge_e": -0.23}, "over_the_lowest_form_eV": {"r²SCAN": 0.22}}, {"form": "C", "H": {"height_A": 1.3, "neighbours_A": {"Ru": [1.92, 1.92, 1.93, 1.93, 1.93, 1.97]}, "next_atom_beyond_those_A": 3.2, "Voronoi_volume_A3": 7.3, "Bader_charge_e": -0.22}, "over_the_lowest_form_eV": {"r²SCAN": 0.26}}, {"form": "D", "H": {"height_A": 0.0, "neighbours_A": {"Ru": [1.74, 1.75, 1.75, 1.75]}, "next_atom_beyond_those_A": 3.09, "Voronoi_volume_A3": 8.4, "Bader_charge_e": -0.3}, "over_the_lowest_form_eV": {"r²SCAN": 0.62}}, {"form": "E", "H": {"height_A": 1.16, "neighbours_A": {"Ru": [1.73, 1.74, 1.74, 1.76]}, "next_atom_beyond_those_A": 2.9, "Voronoi_volume_A3": 8.3, "Bader_charge_e": -0.28}, "over_the_lowest_form_eV": {"r²SCAN": 0.66}}], "lowest_form_over_the_lowest_state_of_H_here_eV": {"r²SCAN": 0.0, "PBEsol": 0.0, "RPBE": 0.0}, "main_hops": [{"hop": 1, "between_forms": ["A", "A"], "atoms_that_move_A": [["H", 2.7]], "H_at_the_top": {"height_A": 0.0, "neighbours_A": {"Ru": [1.66, 1.7, 1.7]}, "next_atom_beyond_those_A": 2.9, "Voronoi_volume_A3": 10.0, "Bader_charge_e": -0.26}, "top_over_its_two_ends_eV": {"r²SCAN": [0.36, 0.36]}, "top_over_the_lowest_form_eV": {"r²SCAN": 0.36}}, {"hop": 2, "between_forms": ["A", "E"], "atoms_that_move_A": [["H", 2.2]], "H_at_the_top": {"height_A": 0.84, "neighbours_A": {"Ru": [1.7, 1.7, 1.7, 2.09]}, "next_atom_beyond_those_A": 2.58, "Voronoi_volume_A3": 8.4, "Bader_charge_e": -0.25}, "top_over_its_two_ends_eV": {"r²SCAN": [0.73, 0.08]}, "top_over_the_lowest_form_eV": {"r²SCAN": 0.73}}, {"hop": 3, "between_forms": ["D", "C"], "atoms_that_move_A": [["H", 1.58]], "H_at_the_top": {"height_A": 0.45, "neighbours_A": {"Ru": [1.68, 1.68, 1.71]}, "next_atom_beyond_those_A": 2.23, "Voronoi_volume_A3": 8.2, "Bader_charge_e": -0.25}, "top_over_its_two_ends_eV": {"r²SCAN": [0.2, 0.56]}, "top_over_the_lowest_form_eV": {"r²SCAN": 0.82}}, {"hop": 4, "between_forms": ["D", "B"], "atoms_that_move_A": [["H", 1.73]], "H_at_the_top": {"height_A": 0.0, "neighbours_A": {"Ru": [1.67, 1.68, 1.68]}, "next_atom_beyond_those_A": 2.27, "Voronoi_volume_A3": 8.2, "Bader_charge_e": -0.26}, "top_over_its_two_ends_eV": {"r²SCAN": [0.25, 0.66]}, "top_over_the_lowest_form_eV": {"r²SCAN": 0.87}}, {"hop": 5, "between_forms": ["E", "C"], "atoms_that_move_A": [["H", 1.73]], "H_at_the_top": {"height_A": 1.2, "neighbours_A": {"Ru": [1.67, 1.67, 1.68]}, "next_atom_beyond_those_A": 2.27, "Voronoi_volume_A3": 8.1, "Bader_charge_e": -0.24}, "top_over_its_two_ends_eV": {"r²SCAN": [0.25, 0.65]}, "top_over_the_lowest_form_eV": {"r²SCAN": 0.91}}], "lowest_route_along_[1-210]": {"hops_in_a_repeat": 1, "repeat_A": {"[1-210]": 2.7, "[30-3-2]": 0.0}, "highest_hop": 1, "migration_barrier_eV": {"r²SCAN": 0.36, "PBEsol": 0.5, "RPBE": 0.37}}, "lowest_route_along_[30-3-2]": {"hops_in_a_repeat": 7, "repeat_A": {"[1-210]": 4.06, "[30-3-2]": 8.22}, "highest_hop": 5, "migration_barrier_eV": {"r²SCAN": 0.91, "PBEsol": 1.01, "RPBE": 0.85}}}], "result": {"in the perfect crystal": {"carried_in_r²SCAN_by": "H as an interstitial", "activation_energy_eV": {"r²SCAN": 0.52, "PBEsol": 0.58, "RPBE": 0.49}}, "along [1-210]": {"carried_in_r²SCAN_by": "H as an interstitial", "activation_energy_eV": {"r²SCAN": 0.36, "PBEsol": 0.5, "RPBE": 0.37}}, "along [30-3-2]": {"carried_in_r²SCAN_by": "H as an interstitial", "activation_energy_eV": {"r²SCAN": 0.91, "PBEsol": 1.01, "RPBE": 0.85}}, "segregation_energy_eV_negative_if_bound": {"r²SCAN": -0.24, "PBEsol": -0.26, "RPBE": -0.22}, "easiest_top_over_the_lowest_state_in_the_perfect_crystal_eV": {"r²SCAN": 0.12, "PBEsol": 0.24, "RPBE": 0.15}, "easiest_direction_less_the_perfect_crystal_eV": {"r²SCAN": -0.16, "PBEsol": -0.08, "RPBE": -0.13}, "agreement": "The methods agree on the sign. In r²SCAN, PBEsol and RPBE the activation energy is lower along the boundary. They span 0.08 eV, or 50% of the largest.", "with_the_segregation_energy_counted": {"about": "That difference plus the segregation energy is the change in the activation energy of the flux of H, while it's dilute and in equilibrium with the perfect crystal. A strongly bound one soon fills its sites, and then gains less.", "easiest_direction_less_the_perfect_crystal_eV": {"r²SCAN": -0.4, "PBEsol": -0.35, "RPBE": -0.35}, "agreement": "The methods agree on the sign. In r²SCAN, PBEsol and RPBE that flux has a lower activation energy along the boundary. They span 0.05 eV, or 13% of the largest."}, "log10_rates": {"about": "The common logarithm of (kT/h) exp(−E/kT), per second, with that activation energy as E. The prefactor is assumed, and entropies and correlation are left out, so it may be off by a few powers of ten.", "at_100_C": {"easiest direction": {"r²SCAN": 8.0, "PBEsol": 6.1, "RPBE": 7.9, "spread": 1.9}, "perfect crystal": {"r²SCAN": 5.9, "PBEsol": 5.1, "RPBE": 6.3, "spread": 1.2}}, "at_400_C": {"easiest direction": {"r²SCAN": 10.5, "PBEsol": 9.4, "RPBE": 10.4, "spread": 1.1}, "perfect crystal": {"r²SCAN": 9.3, "PBEsol": 8.8, "RPBE": 9.5, "spread": 0.7}}}}, "structures": {"of": "H as an interstitial, at the boundary, relaxed in r²SCAN", "cell_A": [[8.1123, 0.0, 0.0], [4.0562, 8.2173, 0.0], [0.0, 0.0, 26.9493]], "boundary_at_z_A": 13.47, "symbols": "Ru Ru Ru Ru Ru Ru Ru Ru Ru Ru Ru Ru Ru Ru Ru Ru Ru Ru Ru Ru Ru Ru Ru Ru Ru Ru Ru Ru Ru Ru Ru Ru Ru Ru Ru Ru Ru Ru Ru Ru Ru Ru Ru Ru Ru Ru Ru Ru Ru Ru Ru Ru Ru Ru Ru Ru Ru Ru Ru Ru Ru Ru Ru Ru Ru Ru Ru Ru Ru Ru Ru Ru Ru Ru Ru Ru Ru Ru Ru Ru Ru Ru Ru Ru Ru Ru Ru Ru Ru Ru Ru Ru Ru Ru Ru Ru Ru Ru Ru Ru Ru Ru Ru Ru Ru Ru Ru Ru Ru Ru Ru Ru Ru Ru Ru Ru Ru Ru Ru Ru Ru Ru Ru Ru Ru Ru Ru Ru Ru Ru Ru Ru H", "lowest_form_A": [[2.03, 3.55, 0.0], [-0.68, 7.32, 0.0], [2.03, 1.07, 1.26], [0.68, 5.48, 1.33], [0.68, 5.48, 25.62], [2.03, 1.07, 25.69], [4.73, 3.55, 0.0], [2.03, 7.32, 0.0], [4.73, 1.07, 1.26], [3.38, 5.48, 1.33], [3.38, 5.48, 25.62], [4.73, 1.07, 25.69], [7.44, 3.55, 0.0], [4.73, 7.32, 0.0], [7.44, 1.07, 1.26], [6.08, 5.48, 1.33], [6.08, 5.48, 25.62], [7.44, 1.07, 25.69], [0.67, 3.08, 2.32], [-0.68, 7.54, 2.62], [-0.68, 5.1, 3.57], [2.03, 1.34, 3.84], [0.68, 7.1, 4.82], [0.68, 3.34, 5.0], [0.68, 0.89, 6.03], [-0.68, 5.33, 6.22], [2.03, 2.89, 7.24], [0.68, 7.33, 7.44], [0.68, 4.88, 8.47], [0.68, 1.12, 8.65], [-0.68, 6.88, 9.63], [2.03, 3.12, 9.9], [2.03, 0.68, 10.85], [0.68, 5.14, 11.14], [0.68, 2.74, 12.14], [-0.68, 7.16, 12.2], [-0.7, 4.66, 13.46], [2.04, 0.89, 13.47], [-0.7, 7.17, 14.74], [0.68, 2.72, 14.81], [0.68, 5.13, 15.84], [2.02, 0.69, 16.1], [2.03, 3.12, 17.05], [-0.68, 6.88, 17.32], [0.68, 1.12, 18.3], [0.68, 4.88, 18.48], [0.68, 7.33, 19.51], [2.03, 2.89, 19.7], [-0.68, 5.33, 20.72], [0.68, 0.89, 20.92], [0.68, 3.34, 21.95], [0.68, 7.1, 22.13], [2.03, 1.34, 23.11], [-0.68, 5.1, 23.38], [-0.68, 7.54, 24.33], [0.67, 3.08, 24.63], [3.38, 3.08, 2.32], [2.03, 7.54, 2.62], [2.03, 5.1, 3.57], [4.73, 1.34, 3.84], [3.38, 7.1, 4.82], [3.38, 3.34, 5.0], [3.38, 0.89, 6.03], [2.03, 5.33, 6.22], [4.73, 2.89, 7.24], [3.38, 7.32, 7.44], [3.38, 4.88, 8.47], [3.38, 1.12, 8.65], [2.03, 6.88, 9.63], [4.73, 3.12, 9.9], [4.73, 0.68, 10.85], [3.38, 5.14, 11.14], [3.38, 2.73, 12.14], [2.04, 7.16, 12.2], [2.04, 4.66, 13.46], [4.73, 0.9, 13.47], [2.05, 7.17, 14.74], [3.38, 2.73, 14.81], [3.39, 5.14, 15.8], [4.73, 0.69, 16.1], [4.73, 3.12, 17.05], [2.03, 6.88, 17.32], [3.38, 1.12, 18.3], [3.38, 4.88, 18.48], [3.38, 7.33, 19.51], [4.73, 2.89, 19.71], [2.03, 5.33, 20.72], [3.38, 0.89, 20.92], [3.38, 3.34, 21.95], [3.38, 7.1, 22.13], [4.73, 1.34, 23.11], [2.03, 5.1, 23.38], [2.03, 7.54, 24.33], [3.38, 3.08, 24.63], [6.08, 3.08, 2.32], [4.73, 7.54, 2.62], [4.73, 5.1, 3.57], [7.44, 1.34, 3.84], [6.08, 7.1, 4.82], [6.08, 3.34, 5.0], [6.08, 0.89, 6.03], [4.73, 5.33, 6.22], [7.44, 2.89, 7.24], [6.08, 7.32, 7.44], [6.08, 4.88, 8.47], [6.09, 1.12, 8.65], [4.73, 6.88, 9.63], [7.44, 3.12, 9.9], [7.44, 0.68, 10.85], [6.08, 5.14, 11.14], [6.08, 2.73, 12.14], [4.73, 7.15, 12.22], [4.73, 4.67, 13.47], [7.43, 0.89, 13.47], [4.73, 7.15, 14.73], [6.08, 2.73, 14.81], [6.08, 5.14, 15.8], [7.44, 0.69, 16.1], [7.44, 3.12, 17.05], [4.73, 6.88, 17.32], [6.08, 1.12, 18.3], [6.08, 4.88, 18.48], [6.08, 7.33, 19.51], [7.44, 2.89, 19.7], [4.73, 5.33, 20.72], [6.08, 0.89, 20.92], [6.08, 3.34, 21.95], [6.08, 7.1, 22.13], [7.44, 1.34, 23.11], [4.73, 5.1, 23.38], [4.73, 7.54, 24.33], [6.08, 3.08, 24.63], [0.67, 5.89, 14.01]], "top_of_the_easiest_route_A": [[2.03, 3.55, 0.0], [-0.68, 7.32, 0.0], [2.03, 1.07, 1.26], [0.68, 5.48, 1.33], [0.68, 5.48, 25.62], [2.03, 1.07, 25.69], [4.73, 3.55, 0.0], [2.03, 7.32, 0.0], [4.73, 1.07, 1.26], [3.38, 5.48, 1.33], [3.38, 5.48, 25.62], [4.73, 1.07, 25.69], [7.44, 3.55, 0.0], [4.73, 7.32, 0.0], [7.44, 1.07, 1.26], [6.08, 5.48, 1.33], [6.08, 5.48, 25.62], [7.44, 1.07, 25.69], [0.67, 3.08, 2.32], [-0.68, 7.54, 2.62], [-0.68, 5.1, 3.57], [2.03, 1.34, 3.84], [0.67, 7.1, 4.81], [0.68, 3.34, 5.0], [0.68, 0.89, 6.02], [-0.68, 5.33, 6.22], [2.03, 2.89, 7.24], [0.68, 7.33, 7.43], [0.68, 4.88, 8.47], [0.67, 1.11, 8.64], [-0.68, 6.86, 9.61], [2.03, 3.12, 9.9], [2.01, 0.7, 10.83], [0.68, 5.12, 11.14], [0.68, 2.72, 12.13], [-0.68, 7.22, 12.12], [-0.68, 4.53, 13.47], [2.04, 0.87, 13.48], [-0.68, 7.22, 14.83], [0.68, 2.72, 14.82], [0.68, 5.12, 15.81], [2.01, 0.7, 16.12], [2.03, 3.12, 17.06], [-0.68, 6.86, 17.34], [0.67, 1.11, 18.31], [0.68, 4.88, 18.48], [0.68, 7.32, 19.52], [2.03, 2.89, 19.71], [-0.68, 5.33, 20.73], [0.68, 0.89, 20.93], [0.68, 3.34, 21.95], [0.68, 7.1, 22.14], [2.03, 1.34, 23.12], [-0.68, 5.1, 23.38], [-0.68, 7.54, 24.33], [0.67, 3.08, 24.63], [3.38, 3.08, 2.32], [2.03, 7.54, 2.62], [2.03, 5.1, 3.57], [4.73, 1.34, 3.84], [3.38, 7.1, 4.81], [3.38, 3.33, 4.99], [3.38, 0.89, 6.03], [2.03, 5.32, 6.22], [4.73, 2.89, 7.24], [3.38, 7.33, 7.43], [3.38, 4.88, 8.47], [3.38, 1.12, 8.64], [2.03, 6.87, 9.63], [4.73, 3.12, 9.89], [4.75, 0.7, 10.84], [3.38, 5.14, 11.15], [3.38, 2.73, 12.14], [2.02, 7.15, 12.21], [2.02, 4.66, 13.47], [4.72, 0.87, 13.48], [2.02, 7.15, 14.74], [3.38, 2.73, 14.81], [3.38, 5.14, 15.8], [4.75, 0.7, 16.12], [4.73, 3.12, 17.06], [2.03, 6.87, 17.32], [3.38, 1.12, 18.31], [3.38, 4.88, 18.48], [3.38, 7.33, 19.52], [4.73, 2.89, 19.71], [2.03, 5.32, 20.73], [3.38, 0.89, 20.92], [3.38, 3.34, 21.96], [3.38, 7.1, 22.14], [4.73, 1.34, 23.12], [2.03, 5.1, 23.38], [2.03, 7.54, 24.33], [3.38, 3.08, 24.63], [6.08, 3.08, 2.32], [4.73, 7.54, 2.62], [4.73, 5.1, 3.57], [7.44, 1.34, 3.84], [6.08, 7.1, 4.81], [6.08, 3.33, 5.0], [6.08, 0.89, 6.02], [4.73, 5.32, 6.22], [7.44, 2.89, 7.24], [6.08, 7.33, 7.43], [6.08, 4.88, 8.47], [6.09, 1.11, 8.64], [4.73, 6.87, 9.63], [7.44, 3.12, 9.9], [7.44, 0.68, 10.85], [6.08, 5.12, 11.14], [6.07, 2.72, 12.13], [4.74, 7.15, 12.21], [4.74, 4.66, 13.47], [7.44, 0.87, 13.48], [4.74, 7.15, 14.74], [6.08, 2.72, 14.82], [6.08, 5.13, 15.81], [7.44, 0.68, 16.1], [7.44, 3.12, 17.06], [4.73, 6.87, 17.32], [6.09, 1.11, 18.31], [6.08, 4.88, 18.48], [6.08, 7.32, 19.52], [7.44, 2.89, 19.71], [4.73, 5.33, 20.73], [6.08, 0.89, 20.93], [6.08, 3.34, 21.95], [6.08, 7.1, 22.14], [7.44, 1.34, 23.11], [4.73, 5.1, 23.38], [4.73, 7.54, 24.33], [6.08, 3.08, 24.63], [-0.68, 6.19, 13.48]]}, "run_times": ["search for forms and paths on the learned potential PET-MAD, 11 runs (96 to 133 atoms): 2 to 225 s each on 8 vCPUs (AMD EPYC, Intel Xeon).", "search for forms and paths on the learned potential PET-MAD (133 atoms): 1,437 s on 16 vCPUs (AMD EPYC).", "r²SCAN relaxations of forms, paths and saddles in the DFT code, 4 runs (96 to 132 atoms): 325 to 1,157 s each on 8 vCPUs (AMD EPYC, Intel Xeon).", "r²SCAN single point, with a search for lower electronic states, in the DFT code (132 atoms): 3,369 s on 16 vCPUs (Intel Xeon).", "PBEsol stresses of the perfect crystal, for its lattice, in the DFT code (2 atoms): 13 s on 16 vCPUs (AMD EPYC).", "PBEsol single point, with a search for lower electronic states, in the DFT code (132 atoms): 1,387 s on 16 vCPUs (Intel Xeon).", "RPBE stresses of the perfect crystal, for its lattice, in the DFT code (2 atoms): 13 s on 16 vCPUs (AMD EPYC).", "RPBE single point, with a search for lower electronic states, in the DFT code, 6 runs (132 to 133 atoms): 27 to 36 s each on one H100.", "r²SCAN relaxations of forms, paths and saddles in the DFT code, 19 runs (133 atoms): 193 to 1,657 s each on 16 vCPUs (AMD EPYC, Intel Xeon).", "r²SCAN single point, with a search for lower electronic states, in the DFT code, 11 runs (132 to 133 atoms): 49 to 63 s each on one H100.", "PBEsol single point, with a search for lower electronic states, in the DFT code, 5 runs (132 to 133 atoms): 25 to 36 s each on one H100.", "r²SCAN single point, with a search for lower electronic states, in the DFT code, 4 runs (96 to 97 atoms): 584 to 987 s each on 8 vCPUs (AMD EPYC, Intel Xeon).", "PBEsol single point, with a search for lower electronic states, in the DFT code, 4 runs (96 to 97 atoms): 355 to 1,461 s each on 8 vCPUs (AMD EPYC, Intel Xeon).", "RPBE single point, with a search for lower electronic states, in the DFT code, 4 runs (96 to 97 atoms): 338 to 732 s each on 8 vCPUs (AMD EPYC, Intel Xeon)."]}